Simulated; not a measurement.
{"formula": "Zn4B6O12Te", "space_group": "I-43m", "property": "surface energy and band edges", "of": {"face": "(1 1 0)", "terminations": ["2 O, with 2 B at 0.43 Å beneath it as cut", "Zn, with 3 O at 0.47 Å beneath it as cut"]}, "method": {"name": "r²SCAN on a slab", "program": "dft"}, "notes": ["The cut breaks 9.4 B–O (1.48 Å) and 4.7 Zn–O (1.96 Å) bonds per nm², for the two new faces together.", "The slab's two sides differ, so its energy and stress are their means, and any pair of numbers is in the order of the terminations.", "The slab is bare and stoichiometric. A learned potential (PET-OMat) chose its cut.", "The values leave out spin–orbit coupling.", "The remaining notes are on the crystal's structure and ground state.", "The gap in r²SCAN is typically 20 to 30% too narrow, by our tests.", "With spin–orbit coupling a gap in r²SCAN is usually too narrow, so it needn't be nearer the real one than the gap without."], "caution": "Some of these results are doubtful; see the notes after them.", "structure": {"cell": {"a": 7.751}, "sites": [["Zn", "8c", 0.1872, 0.1872, 0.1872], ["B", "12d", 0.25, 0.5, 0], ["O", "24g", 0.145, 0.145, 0.4334], ["Te", "2a", 0, 0, 0]], "relaxed_in": "r²SCAN", "starting_structure": "a guess, made by putting other elements into another crystal's structure, and relaxing or resizing it with learned potentials", "slab": {"atoms": 69, "thickness_A": 16.4, "surface_cell": {"a": 6.71, "b": 6.71, "gamma": 109.5}}}, "values": {"mean_surface_energy_J_per_m2": null, "ionisation_energy_eV": null, "electron_affinity_eV": null}, "ground_state": {"method": "r²SCAN", "program": "dft", "energy_above_hull_meV_per_atom": 1, "magnetic_order": "none"}, "notes_on_the_results": {"notes": ["As cut, the slab has an electric field inside, from a polar cut or from charge that passes between its sides, and it wasn't relaxed. Another termination of this face needn't have one. Such a field tilts a slab's levels, and makes its energy depend on its thickness. So its figures are unreliable, and none is given as a value."], "on_the_method": {"known_error": "None applies, since it gives no value."}}, "run_times": {"this_property": ["The learned potential PET-OMat, first guess at the structure, which DFT may not use (23 atoms): 14 s on 4 vCPUs (Intel Xeon).", "The learned potential PET-OMat, screening and relaxations of candidate slabs, 5 runs: from 2.2 min (at most 128 atoms, 1 face) to 8.4 min (at most 200 atoms, 2 faces) on 16 vCPUs (AMD EPYC), summing to 25 min.", "r²SCAN single point, 18 runs: from 14 s (69 atoms, 9 k-points, cell with vacuum) to 8.7 min (184 atoms, 36 k-points, cell with vacuum) on 16 vCPUs, summing to 45 min.", "r²SCAN single point, 8 runs: from 11 s (23 atoms, 45 k-points) to 45 s (46 atoms, 9 k-points, cell with vacuum) on 4 vCPUs (AMD EPYC), summing to 3.3 min.", "r²SCAN relaxation in a fixed cell, 4 runs (9 k-points, cell with vacuum): from 19 s (46 atoms, 8 steps) to 45 s (115 atoms, 7 steps) on 16 vCPUs (AMD EPYC), summing to 2.2 min.", "r²SCAN single point with band energies, 2 runs (9 k-points, cell with vacuum): 64 s (69 atoms, bands at 20 k-points) and 65 s (115 atoms, bands at 16 k-points) on 16 vCPUs.", "r²SCAN single point with band energies (23 atoms, 3×3×3 k-mesh, bands at 1 k-point): 6 s on 4 vCPUs (AMD EPYC).", "HSE06 single point with band energies (23 atoms, 3×3×3 k-mesh, bands at 2 k-points): 30 s on 16 vCPUs (Intel Xeon).", "HSE06 single point, 2 runs (4 k-points, cell with vacuum): 31 s (46 atoms) and 54 s (69 atoms) on 16 vCPUs (AMD EPYC).", "Together these used 21 vCPU-hours.", "These runs were for 7 cuts of its faces together."]}}